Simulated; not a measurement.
{"series": "The ideal strength of C49 crystals in shear on (0 1 0) along [0 0 1]", "what_changes": "the crystal", "about": "These values are gathered from the members' own records, and the series may have further members that aren't given here. A pair of members is compared in the methods that have both. The methods disagree on it if two put it in opposite orders, each by more than any stated margin, and it's otherwise too close to tell if one is within that margin. Signs are counted likewise. A percentage is null where the mean size is within the margin. Agreement between methods doesn't show that they're right.", "quantities": [{"quantity": "the peak stress, in GPa", "methods_and_checks": ["The ideal strength is the first peak of the true stress against the engineering strain, along a path that keeps the cell's periodicity and the symmetry that the load leaves. It is an upper bound for a crystal with no defects, and real ones usually fail far below it. Each functional followed its own path in VASP 6.6.1 (a patched build). On the cases calculated so far, the main method missed its check against published measurements, most of them taken from abstracts or at second hand: a crystal's lowest limit in shear differed from the stress at an indenter's first pop-in by 38% (1.9 GPa) at the median of 22 crystals, and was the higher in 12, and the order was right in 83% of the pairs whose measurements differ by over 30%."], "members": [{"member": "C49 TiSi2", "r2SCAN": 16.4, "PBEsol": 16.8, "RPBE": 14.4}, {"member": "C49 ZrSi2", "r2SCAN": 15.2, "PBEsol": 15.4, "RPBE": 13.6}, {"member": "C49 HfSi2", "r2SCAN": 15.5, "PBEsol": 15.2, "RPBE": 13.4}], "agreement": {"margin": 0.2, "all methods": {"on_each_member's_sign": {"agree": 3, "disagree": 0}, "on_each_pair's_order": {"agree": 2, "disagree": 0, "too_close_to_tell": 1}}, "PBEsol against r2SCAN": {"on_each_member's_sign": {"agree": 3, "disagree": 0}, "on_each_pair's_order": {"agree": 2, "disagree": 0, "too_close_to_tell": 1}, "mean_difference": 0.1, "mean_absolute_difference_as_percent_of_the_mean_size": 1.9, "mean_absolute_difference_in_changes_between_members_as_percent_of_their_mean_size": 58.3}, "RPBE against r2SCAN": {"on_each_member's_sign": {"agree": 3, "disagree": 0}, "on_each_pair's_order": {"agree": 2, "disagree": 0, "too_close_to_tell": 1}, "mean_difference": -1.9, "mean_absolute_difference_as_percent_of_the_mean_size": 12.1, "mean_absolute_difference_in_changes_between_members_as_percent_of_their_mean_size": 41.7}}}, {"quantity": "the strain at the peak, in per cent", "methods_and_checks": ["The ideal strength is the first peak of the true stress against the engineering strain, along a path that keeps the cell's periodicity and the symmetry that the load leaves. It is an upper bound for a crystal with no defects, and real ones usually fail far below it. Each functional followed its own path in VASP 6.6.1 (a patched build). On the cases calculated so far, the main method missed its check against published measurements, most of them taken from abstracts or at second hand: a crystal's lowest limit in shear differed from the stress at an indenter's first pop-in by 38% (1.9 GPa) at the median of 22 crystals, and was the higher in 12, and the order was right in 83% of the pairs whose measurements differ by over 30%."], "members": [{"member": "C49 TiSi2", "r2SCAN": 18.5, "PBEsol": 18.5, "RPBE": 17.5}, {"member": "C49 ZrSi2", "r2SCAN": 17.5, "PBEsol": 17.5, "RPBE": 17.5}, {"member": "C49 HfSi2", "r2SCAN": 17.5, "PBEsol": 19.2, "RPBE": 17.5}], "agreement": {"margin": 2.0, "all methods": {"on_each_member's_sign": {"agree": 3, "disagree": 0}, "on_each_pair's_order": {"agree": 0, "disagree": 0, "too_close_to_tell": 3}}, "PBEsol against r2SCAN": {"on_each_member's_sign": {"agree": 3, "disagree": 0}, "on_each_pair's_order": {"agree": 0, "disagree": 0, "too_close_to_tell": 3}, "mean_difference": 0.567, "mean_absolute_difference_as_percent_of_the_mean_size": 3.2, "mean_absolute_difference_in_changes_between_members_as_percent_of_their_mean_size": null}, "RPBE against r2SCAN": {"on_each_member's_sign": {"agree": 3, "disagree": 0}, "on_each_pair's_order": {"agree": 0, "disagree": 0, "too_close_to_tell": 3}, "mean_difference": -0.333, "mean_absolute_difference_as_percent_of_the_mean_size": 1.9, "mean_absolute_difference_in_changes_between_members_as_percent_of_their_mean_size": null}}}]}